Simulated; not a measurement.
{"material": "P-3m1 La₂O₃(0001) on C2/c CaAl₄O₇(100)", "family": "junctions of semiconductors and insulators", "design": {"substrate": "CaAl4O7", "film": "La2O3", "fit": 1}, "method": "One abrupt interface between two stoichiometric slabs in vacuum, at 0 K, with the film strained to the substrate. Indices are on the axes of each space group's standard setting. Each crystal was relaxed beforehand in r²SCAN+rVV10 in VASP. The learned potential PET-MAD ranked its faces and endings, and with D3 chose the arrangement, and but for magnetic metals and some other magnets set the film's thinning and inner displacements and each slab's far face, which DFT holds as they are. r²SCAN+rVV10 in our DFT code (PAW, 480 eV, dipole correction) relaxed up to 6 Å on each side of the interface, and the same atoms of each slab alone, for up to three pairs of endings. The values are those of the pair with the highest work of separation less the cost of its two cuts, which is the potential's less what the bare slabs gain in DFT. Band edges are those of the unstrained bulk crystals in HSE06, plus any spin–orbit shift from r²SCAN in VASP, lined up by the atoms' potentials in each slab's middle, and followed to the interface along any field there.", "check_against_measurements": {"summary": "The valence offsets were compared with published measurements on 103 pairs, whatever face was measured, and the conduction offsets on 40, many of them derived from measured gaps. They were 0.91 and 0.93 eV off (root mean square). Half of the valence offsets were within 0.38 eV, but 19 missed by over 1 eV, and the worst by 3.9 eV. Sorted afterwards, those with a face that is said to be made neutral by a partly filled plane, or with a warning of a field, did no better than predicting no change, and those with a gap of over 6 eV were about 1.2 eV off. The work and the dipole are unchecked. About a fifth of the library was added after this comparison: most of its magnets, ordered alloys and semimetals, every crystal of over 24 atoms, and those with Pr, Nd or a noble gas.", "properties": {"valence offset": {"bar": "missed, with a mean error in a change of 0.92 eV, against a bar of 0.35 and 1.76 for predicting no change", "least_change_taken_as_resolved": "0.95 eV"}, "conduction offset": {"bar": "missed, with a mean error in a change of 0.70 eV, against a bar of 0.35 and 1.42 for predicting no change", "least_change_taken_as_resolved": "0.95 eV"}}}, "warnings": ["Nothing tests how far the two crystals would react in time, or whether this interface could be grown. Other faces, endings or oxygen contents can give very different values."], "caution": "Some of these results are doubtful; see the notes after them.", "substrate": {"formula": "CaAl4O7", "space_group": "C2/c", "lattice_lengths_A": [12.825, 8.862, 5.441], "face": "(100)", "cells_in_the_ending": 1, "outer_planes_before_relaxing": "CaO, Al₂O₄ at 1.4 Å, Al₂ at 2.0 Å, O₂ at 2.4 Å (the cut goes through a plane of Ca₂O₂, and leaves it partly filled, with CaO)", "on_the_relaxed_bare_face": "each element's outermost atom lies at a depth of 0.0 Å for O, 0.4 Å for Ca and 1.1 Å for Al", "hse06_gap_eV": 5.88, "r2scan_rvv10_gap_without_spin_orbit_coupling_eV": 4.73, "spin_orbit_coupling_included": false, "bare_ionisation_energy_eV": 6.99, "bare_electron_affinity_eV": 1.11}, "film": {"formula": "La2O3", "space_group": "P-3m1", "lattice_lengths_A": [3.924, 3.924, 6.077], "face": "(0001)", "cells_in_the_ending": 1, "outer_planes_before_relaxing": "O, La at 0.7 Å, O at 2.1 Å", "on_the_relaxed_bare_face": "each element's outermost atom lies at a depth of 0.0 Å for O and 0.7 Å for La", "note": "The lattice lengths are the unstrained crystal's, and the bare levels the strained film's.", "hse06_gap_eV": 5.27, "r2scan_rvv10_gap_without_spin_orbit_coupling_eV": 4.18, "spin_orbit_coupling_included": true, "bare_ionisation_energy_eV": 6.17, "bare_electron_affinity_eV": 0.89}, "fit": "7 cells of La₂O₃(0001) on 2 of CaAl₄O₇(100), with [5-4-10] along [01-1], in 96.4 Å² and 249 atoms; the film is strained by +4.8% and −1.4% in the plane and −2.1% along its normal", "values": {"valence_offset_eV": 0.98, "conduction_offset_eV": 0.37, "work_of_separation_J_per_m2": 1.44, "shortest_distance_across_A": 1.78, "interface_dipole_eV": 0.16, "alignment": "staggered (type II), with the lower conduction edge in CaAl₄O₇ and the higher valence edge in La₂O₃"}, "standard_errors": {}, "definitions": {"valence_offset_eV": "The film's valence edge less the substrate's.", "conduction_offset_eV": "The film's conduction edge less the substrate's.", "work_of_separation_J_per_m2": "The energy to part the interface into two relaxed slabs, with the film still strained.", "shortest_distance_across_A": "The shortest distance between an atom of the substrate and one of the film.", "interface_dipole_eV": "How far joining raises the film's levels against the substrate's, from where a common vacuum level puts them."}, "search": ["the learned potential PET-MAD, with D3's dispersion, relaxed 32 placings, and has a work of separation of 1.64 J/m² for this one", "CaAl₄O₇ ends, before relaxing and in one cell of its face, in CaO, Al₂O₄ at 1.4 Å, Al₂ at 2.0 Å, O₂ at 2.4 Å (the cut goes through a plane of Ca₂O₂, and leaves it partly filled, with CaO)", "La₂O₃ ends, before relaxing and in one cell of its face, in O, La at 0.7 Å, O at 2.1 Å"], "other_endings": [], "bonding": "shortest distance across 1.78 Å (O–Al, the film's atom first); contacts within 1.17 times their covalent radii and 0.7 Å of both atoms' shortest: O–Al 3.1 per nm² at 1.78–2.07 Å, O–Ca 2.1 per nm² at 2.26–2.27 Å, La–O 10.4 per nm² at 2.32–3.11 Å, La–Al 2.1 per nm² at 3.21–3.36 Å", "structure": {"cell_A": [[5.441, 8.862, 0.0], [-5.441, 8.862, 0.0], [0.0, 0.0, 50.4]], "symbols": "Ca O O O O O Al Al Al Al O O O O Al Al Al Al O O O O Ca Ca O O O O O O Al Al Al Al O O O O Al Al Al Al O O O O Ca Ca O O O O O O Al Al Al Al O O O O Al Al Al Al O O O O Ca O Ca O O O O O Al Al Al Al O O O O Al Al Al Al O O O O Ca Ca O O O O O O Al Al Al Al O O O O Al Al Al Al O O O O Ca Ca O O O O O O Al Al Al Al O O O O Al Al Al Al O O O O Ca O O La O La O O La O La O O La O La O O La O La O O La O La O O La O La O O La O La O O La O La O O La O La O O La O La O O La O La O O La O La O O La O La O O La O La O O La O La O O La O La O O La O La O O La O La O O La O La O O La O La O O La O La O", "substrate_atoms": 144, "positions_from_the_learned_potential_A": [[-1.38, 15.4, 8.02], [3.19, 8.64, 7.61], [0.12, 13.93, 8.66], [-2.44, 13.34, 8.43], [2.23, 6.87, 9.3], [-0.46, 11.12, 8.49], [1.89, 8.49, 8.87], [-1.22, 9.63, 8.68], [1.7, 5.21, 9.28], [-0.99, 12.62, 9.08], [0.09, 8.49, 9.33], [-2.66, 9.74, 9.76], [1.53, 4.71, 10.97], [-1.19, 12.73, 10.92], [0.11, 8.08, 11.21], [-2.61, 9.66, 11.5], [-0.04, 13.76, 11.83], [-2.7, 12.71, 11.9], [-0.55, 15.41, 11.72], [-3.18, 11.1, 12.22], [1.69, 8.39, 11.9], [-0.98, 9.25, 11.93], [0.4, 1.71, 13.35], [3.12, 7.16, 13.35], [0.4, 4.14, 13.35], [-2.32, 13.58, 13.35], [-3.62, 9.33, 14.76], [4.54, 8.4, 14.76], [-1.33, 11.13, 14.81], [1.4, 6.6, 14.81], [-1.84, 12.77, 14.83], [0.88, 4.95, 14.83], [-2.01, 9.63, 15.36], [0.72, 8.1, 15.36], [2.04, 3.93, 15.72], [-0.68, 13.8, 15.72], [-2.11, 9.37, 17.13], [0.61, 8.36, 17.13], [1.93, 3.66, 17.49], [-0.79, 14.06, 17.49], [-3.68, 9.38, 18.02], [4.48, 8.34, 18.02], [1.25, 2.17, 18.04], [3.97, 6.69, 18.04], [-1.9, 12.83, 18.08], [0.82, 4.9, 18.08], [2.24, 6.14, 19.5], [-0.48, 11.59, 19.5], [2.24, 8.57, 19.5], [-0.48, 9.15, 19.5], [-1.73, 13.78, 20.92], [1.04, 4.0, 20.82], [0.53, 6.74, 21.14], [-2.19, 11.03, 20.94], [-0.04, 8.37, 21.0], [-2.77, 9.41, 20.97], [-0.14, 14.07, 21.55], [-2.83, 12.54, 21.52], [3.8, 8.49, 21.9], [-4.34, 9.42, 21.91], [-0.11, 13.78, 23.32], [-2.88, 12.67, 23.27], [3.56, 8.19, 23.66], [-4.51, 9.5, 23.68], [-1.92, 13.88, 24.37], [0.98, 3.7, 24.32], [2.91, 6.62, 23.93], [0.66, 2.04, 24.64], [-0.24, 17.18, 24.21], [-3.01, 8.93, 24.35], [0.73, 6.44, 24.59], [2.02, 4.62, 25.44], [-1.38, 6.54, 8.02], [-2.25, 8.64, 7.61], [0.12, 5.06, 8.66], [-2.44, 4.48, 8.43], [-3.21, 6.87, 9.3], [-0.46, 2.26, 8.49], [-3.56, 8.49, 8.87], [4.22, 9.63, 8.68], [1.7, 14.07, 9.28], [-0.99, 3.76, 9.08], [0.09, 17.35, 9.33], [2.78, 9.74, 9.76], [1.53, 13.57, 10.97], [-1.19, 3.86, 10.92], [0.11, 16.94, 11.21], [2.83, 9.66, 11.5], [-0.04, 4.89, 11.83], [2.74, 12.71, 11.9], [-0.55, 6.55, 11.72], [2.26, 11.1, 12.22], [-3.75, 8.39, 11.9], [4.46, 9.25, 11.93], [0.4, 10.57, 13.35], [-2.32, 7.16, 13.35], [0.4, 13.0, 13.35], [-2.32, 4.72, 13.35], [1.82, 9.33, 14.76], [-0.9, 8.4, 14.76], [-1.33, 2.26, 14.81], [-4.05, 6.6, 14.81], [-1.84, 3.91, 14.83], [0.88, 13.82, 14.83], [3.44, 9.63, 15.36], [-4.73, 8.1, 15.36], [2.04, 12.79, 15.72], [-0.68, 4.94, 15.72], [3.33, 9.37, 17.13], [-4.83, 8.36, 17.13], [1.93, 12.53, 17.49], [-0.79, 5.2, 17.49], [1.76, 9.38, 18.02], [-0.96, 8.34, 18.02], [1.25, 11.03, 18.04], [-1.47, 6.69, 18.04], [-1.9, 3.96, 18.08], [0.82, 13.76, 18.08], [-3.2, 6.14, 19.5], [-0.48, 2.73, 19.5], [-3.2, 8.57, 19.5], [4.96, 9.15, 19.5], [-1.7, 4.91, 20.86], [0.98, 12.9, 20.87], [0.54, 15.62, 21.1], [3.21, 11.04, 20.82], [-0.07, 17.24, 21.01], [2.66, 9.43, 20.95], [-0.09, 5.15, 21.49], [2.6, 12.55, 21.38], [-1.61, 8.42, 21.91], [1.09, 9.48, 21.88], [-0.12, 4.69, 23.21], [2.59, 12.61, 23.14], [-1.68, 8.1, 23.65], [0.96, 9.77, 23.65], [-1.76, 4.69, 24.24], [1.09, 12.7, 24.11], [-1.92, 6.46, 24.18], [0.41, 11.18, 24.53], [-0.11, 8.52, 24.28], [2.5, 9.38, 24.37], [1.13, 15.51, 24.73], [2.08, 13.43, 25.4], [-2.81, 5.24, 42.79], [-0.56, 5.62, 42.22], [-1.9, 7.42, 40.69], [-2.62, 5.36, 39.24], [-0.34, 5.74, 38.59], [-2.61, 5.37, 36.82], [-0.33, 5.76, 36.19], [-1.84, 7.47, 34.74], [-2.57, 5.39, 33.28], [-0.3, 5.77, 32.65], [-2.57, 5.33, 30.98], [-0.4, 5.85, 30.31], [-1.89, 7.35, 29.12], [-2.0, 6.12, 27.17], [0.25, 6.75, 26.79], [-0.47, 11.57, 42.79], [1.78, 11.95, 42.22], [0.43, 13.75, 40.69], [-0.29, 11.69, 39.24], [1.99, 12.07, 38.59], [-0.27, 11.7, 36.82], [2.0, 12.09, 36.19], [0.49, 13.8, 34.74], [-0.24, 11.72, 33.28], [2.03, 12.1, 32.65], [-0.19, 11.63, 30.75], [2.04, 12.21, 30.13], [0.41, 13.97, 28.77], [-0.18, 12.29, 27.18], [-0.63, 4.22, 25.54], [3.41, 10.31, 42.79], [0.22, 1.82, 42.22], [-1.13, 3.62, 40.69], [3.6, 10.42, 39.24], [0.44, 1.95, 38.59], [3.61, 10.43, 36.82], [0.45, 1.96, 36.19], [-1.06, 3.67, 34.74], [3.64, 10.45, 33.28], [0.48, 1.97, 32.65], [3.6, 10.52, 30.8], [0.41, 1.88, 30.16], [-1.25, 4.3, 28.47], [3.89, 11.18, 26.79], [0.58, 2.19, 27.69], [0.3, 7.78, 42.79], [2.55, 8.15, 42.22], [1.2, 9.95, 40.69], [0.49, 7.89, 39.24], [2.77, 8.28, 38.59], [0.5, 7.9, 36.82], [2.78, 8.29, 36.19], [1.27, 10.0, 34.74], [0.54, 7.92, 33.28], [2.81, 8.3, 32.65], [0.59, 8.0, 30.77], [2.99, 8.26, 30.24], [1.74, 11.11, 27.89], [1.04, 8.94, 26.73], [3.28, 8.91, 27.12], [-1.25, 15.37, 42.79], [1.0, 15.75, 42.22], [5.09, 8.69, 40.69], [-1.07, 15.49, 39.24], [-4.23, 7.01, 38.59], [-1.05, 15.5, 36.82], [-4.22, 7.02, 36.19], [5.16, 8.73, 34.74], [-1.02, 15.52, 33.28], [-4.18, 7.04, 32.65], [-1.0, 15.48, 31.02], [-4.13, 7.08, 30.24], [5.22, 8.55, 29.23], [-0.83, 15.97, 27.39], [-3.91, 7.57, 26.76], [1.08, 3.98, 42.79], [-2.11, 13.21, 42.22], [1.98, 6.16, 40.69], [1.27, 4.09, 39.24], [-1.9, 13.34, 38.59], [1.28, 4.1, 36.82], [-1.89, 13.35, 36.19], [2.05, 6.2, 34.74], [1.31, 4.12, 33.28], [-1.85, 13.37, 32.65], [1.27, 4.13, 30.63], [-1.75, 13.42, 30.23], [2.72, 6.28, 28.69], [1.31, 4.6, 27.64], [-0.77, 14.11, 25.74], [-3.58, 9.04, 42.79], [-1.33, 9.42, 42.22], [-2.68, 11.22, 40.69], [-3.4, 9.16, 39.24], [-1.12, 9.54, 38.59], [-3.38, 9.17, 36.82], [-1.11, 9.55, 36.19], [-2.62, 11.27, 34.74], [-3.35, 9.19, 33.28], [-1.07, 9.57, 32.65], [-3.3, 9.32, 30.84], [-1.1, 9.5, 30.13], [-2.27, 12.14, 28.16], [-3.18, 9.82, 26.74], [-0.96, 9.82, 27.45]], "relaxed_positions_A": [[-1.38, 15.4, 8.02], [3.19, 8.64, 7.61], [0.12, 13.93, 8.66], [-2.44, 13.34, 8.43], [2.23, 6.87, 9.3], [-0.46, 11.12, 8.49], [1.89, 8.49, 8.87], [-1.22, 9.63, 8.68], [1.7, 5.21, 9.28], [-0.99, 12.62, 9.08], [0.09, 8.49, 9.33], [-2.66, 9.74, 9.76], [1.53, 4.71, 10.97], [-1.19, 12.73, 10.92], [0.11, 8.08, 11.21], [-2.61, 9.66, 11.5], [-0.04, 13.76, 11.83], [-2.7, 12.71, 11.9], [-0.55, 15.41, 11.72], [-3.18, 11.1, 12.22], [1.69, 8.39, 11.9], [-0.98, 9.25, 11.93], [0.4, 1.71, 13.35], [3.12, 7.16, 13.35], [0.4, 4.14, 13.35], [-2.32, 13.58, 13.35], [-3.62, 9.33, 14.76], [4.54, 8.4, 14.76], [-1.33, 11.13, 14.81], [1.4, 6.6, 14.81], [-1.84, 12.77, 14.83], [0.88, 4.95, 14.83], [-2.01, 9.63, 15.36], [0.72, 8.1, 15.36], [2.04, 3.93, 15.72], [-0.68, 13.8, 15.72], [-2.11, 9.37, 17.13], [0.61, 8.36, 17.13], [1.93, 3.66, 17.49], [-0.79, 14.06, 17.49], [-3.68, 9.38, 18.02], [4.48, 8.34, 18.02], [1.25, 2.17, 18.04], [3.97, 6.69, 18.04], [-1.9, 12.83, 18.08], [0.82, 4.9, 18.08], [2.24, 6.14, 19.5], [-0.48, 11.59, 19.5], [2.24, 8.57, 19.5], [-0.48, 9.15, 19.5], [-1.73, 13.77, 20.9], [1.04, 4.0, 20.8], [0.53, 6.74, 21.11], [-2.2, 11.02, 20.92], [-0.04, 8.37, 21.0], [-2.78, 9.41, 20.98], [-0.14, 14.08, 21.54], [-2.83, 12.54, 21.52], [3.79, 8.48, 21.89], [-4.35, 9.42, 21.9], [-0.11, 13.8, 23.31], [-2.88, 12.67, 23.27], [3.56, 8.19, 23.66], [-4.51, 9.49, 23.69], [-1.93, 13.88, 24.38], [0.97, 3.69, 24.32], [2.9, 6.62, 23.94], [0.65, 2.02, 24.63], [-0.23, 17.15, 24.18], [-3.01, 8.91, 24.35], [0.71, 6.42, 24.61], [2.02, 4.61, 25.44], [-1.38, 6.54, 8.02], [-2.25, 8.64, 7.61], [0.12, 5.06, 8.66], [-2.44, 4.48, 8.43], [-3.21, 6.87, 9.3], [-0.46, 2.26, 8.49], [-3.56, 8.49, 8.87], [4.22, 9.63, 8.68], [1.7, 14.07, 9.28], [-0.99, 3.76, 9.08], [0.09, 17.35, 9.33], [2.78, 9.74, 9.76], [1.53, 13.57, 10.97], [-1.19, 3.86, 10.92], [0.11, 16.94, 11.21], [2.83, 9.66, 11.5], [-0.04, 4.89, 11.83], [2.74, 12.71, 11.9], [-0.55, 6.55, 11.72], [2.26, 11.1, 12.22], [-3.75, 8.39, 11.9], [4.46, 9.25, 11.93], [0.4, 10.57, 13.35], [-2.32, 7.16, 13.35], [0.4, 13.0, 13.35], [-2.32, 4.72, 13.35], [1.82, 9.33, 14.76], [-0.9, 8.4, 14.76], [-1.33, 2.26, 14.81], [-4.05, 6.6, 14.81], [-1.84, 3.91, 14.83], [0.88, 13.82, 14.83], [3.44, 9.63, 15.36], [-4.73, 8.1, 15.36], [2.04, 12.79, 15.72], [-0.68, 4.94, 15.72], [3.33, 9.37, 17.13], [-4.83, 8.36, 17.13], [1.93, 12.53, 17.49], [-0.79, 5.2, 17.49], [1.76, 9.38, 18.02], [-0.96, 8.34, 18.02], [1.25, 11.03, 18.04], [-1.47, 6.69, 18.04], [-1.9, 3.96, 18.08], [0.82, 13.76, 18.08], [-3.2, 6.14, 19.5], [-0.48, 2.73, 19.5], [-3.2, 8.57, 19.5], [4.96, 9.15, 19.5], [-1.71, 4.91, 20.85], [0.98, 12.9, 20.85], [0.52, 15.62, 21.06], [3.2, 11.05, 20.8], [-0.08, 17.24, 21.01], [2.65, 9.44, 20.95], [-0.1, 5.15, 21.49], [2.6, 12.55, 21.38], [-1.62, 8.41, 21.9], [1.07, 9.49, 21.87], [-0.13, 4.68, 23.2], [2.57, 12.61, 23.14], [-1.67, 8.09, 23.65], [0.96, 9.78, 23.65], [-1.77, 4.67, 24.25], [1.06, 12.71, 24.13], [-1.92, 6.44, 24.18], [0.38, 11.19, 24.51], [-0.09, 8.51, 24.26], [2.5, 9.4, 24.34], [1.15, 15.51, 24.73], [2.08, 13.42, 25.41], [-2.8, 5.26, 42.83], [-0.55, 5.63, 42.26], [-1.9, 7.44, 40.73], [-2.61, 5.37, 39.28], [-0.33, 5.76, 38.63], [-2.6, 5.38, 36.87], [-0.32, 5.77, 36.23], [-1.83, 7.48, 34.78], [-2.57, 5.4, 33.32], [-0.29, 5.79, 32.69], [-2.56, 5.35, 31.0], [-0.39, 5.87, 30.34], [-1.89, 7.37, 29.13], [-2.02, 6.1, 27.2], [0.23, 6.73, 26.8], [-0.47, 11.59, 42.83], [1.78, 11.96, 42.26], [0.44, 13.77, 40.73], [-0.28, 11.7, 39.28], [2.0, 12.09, 38.63], [-0.27, 11.71, 36.87], [2.01, 12.1, 36.23], [0.5, 13.81, 34.78], [-0.23, 11.73, 33.32], [2.04, 12.12, 32.69], [-0.18, 11.65, 30.77], [2.06, 12.21, 30.18], [0.43, 13.97, 28.77], [-0.17, 12.26, 27.21], [-0.63, 4.2, 25.53], [3.42, 10.32, 42.83], [0.23, 1.83, 42.26], [-1.12, 3.64, 40.73], [3.61, 10.44, 39.28], [0.44, 1.96, 38.63], [3.62, 10.45, 36.87], [0.45, 1.97, 36.23], [-1.05, 3.68, 34.78], [3.65, 10.47, 33.32], [0.49, 1.99, 32.69], [3.61, 10.53, 30.82], [0.42, 1.9, 30.19], [-1.23, 4.27, 28.5], [3.91, 11.16, 26.82], [0.6, 2.16, 27.69], [0.31, 7.79, 42.83], [2.56, 8.16, 42.26], [1.21, 9.97, 40.73], [0.5, 7.9, 39.28], [2.77, 8.29, 38.63], [0.51, 7.92, 36.87], [2.79, 8.3, 36.23], [1.28, 10.01, 34.78], [0.54, 7.93, 33.32], [2.82, 8.32, 32.69], [0.59, 8.02, 30.78], [3.0, 8.27, 30.27], [1.75, 11.07, 27.93], [1.05, 8.91, 26.74], [3.3, 8.88, 27.06], [-1.24, 15.38, 42.83], [1.01, 15.76, 42.26], [5.1, 8.7, 40.73], [-1.06, 15.5, 39.28], [-4.22, 7.02, 38.63], [-1.04, 15.51, 36.87], [-4.21, 7.03, 36.23], [5.17, 8.75, 34.78], [-1.01, 15.53, 33.32], [-4.18, 7.05, 32.69], [-0.99, 15.5, 31.04], [-4.12, 7.09, 30.28], [5.22, 8.56, 29.24], [-0.81, 15.94, 27.42], [-3.91, 7.55, 26.76], [1.09, 3.99, 42.83], [-2.1, 13.23, 42.26], [1.99, 6.17, 40.73], [1.27, 4.11, 39.28], [-1.89, 13.35, 38.63], [1.29, 4.12, 36.87], [-1.88, 13.36, 36.23], [2.06, 6.21, 34.78], [1.32, 4.14, 33.32], [-1.84, 13.38, 32.69], [1.28, 4.15, 30.65], [-1.75, 13.43, 30.27], [2.69, 6.28, 28.71], [1.31, 4.59, 27.65], [-0.76, 14.07, 25.74], [-3.58, 9.05, 42.83], [-1.32, 9.43, 42.26], [-2.67, 11.23, 40.73], [-3.39, 9.17, 39.28], [-1.11, 9.55, 38.63], [-3.38, 9.18, 36.87], [-1.1, 9.57, 36.23], [-2.61, 11.28, 34.78], [-3.34, 9.2, 33.32], [-1.07, 9.58, 32.69], [-3.29, 9.33, 30.86], [-1.09, 9.52, 30.15], [-2.25, 12.12, 28.22], [-3.16, 9.79, 26.77], [-0.95, 9.81, 27.43]], "largest_force_eV_per_A": 0.016}, "notes_on_the_results": {"warnings": ["CaAl₄O₇'s bare levels, and so the dipole, are those of its partly filled plane, and may be far from a real surface's. So may the line-up, where the crystals hardly bond.", "The joined cell has rearranged, moving an atom of Ca in CaAl₄O₇ by 1.4 Å and an atom of O in La₂O₃ by 3.2 Å, and another search could end elsewhere."]}, "run_times": ["structure search with the learned potential PET-MAD and D3 (249 atoms): 672 s on 16 vCPUs (Intel Xeon).", "r²SCAN+rVV10 potentials and edges of a bulk crystal in our DFT code, 2 runs (5 to 24 atoms): 5 to 6 s each on 16 vCPUs (AMD EPYC).", "HSE06 band edges of a bulk crystal in our DFT code, 2 runs (5 to 24 atoms): 7 to 12 s each on 16 vCPUs (AMD EPYC).", "r²SCAN+rVV10 relaxation of a slab in our DFT code, 3 runs (105 to 249 atoms): 97 to 736 s each on 16 vCPUs (AMD EPYC, Intel Xeon).", "r²SCAN+rVV10 single point of a slab in our DFT code, 3 runs (105 to 249 atoms): 27 to 208 s each on 16 vCPUs (AMD EPYC)."]}